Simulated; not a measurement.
{"property": "how strain changes a point defect's energies", "host": "4H-SiC", "formula": "SiC", "defect": "B on a site of Si paired with F on a site of C", "symbol": "B_Si–F_C", "method": "Plane-wave PAW DFT, in a supercell of 160 sites with one k-point away from Γ, Gaussian smearing of 0.01 eV and no symmetry, at 0 K and without vibrations, dispersion or spin–orbit coupling. Each charge starts from its own lowest site, structure and spin, which a search of many sites, rebonded shapes and random moves had found in r²SCAN and HSE06, without strain and with an older build. HSE06 relaxed the atoms to 0.005 eV/Å without strain, and to 0.01 at each strain of the series. DD-r²SCAN and r²SCAN each moved the atoms again, without strain. Each method has its own lattice and elastic constants, and its cutoff's middle is 510 eV in HSE06, 570 eV in DD-r²SCAN and 570 eV in r²SCAN. DD-r²SCAN is a dielectric-dependent global hybrid on r²SCAN, whose 15.1% of exact exchange is the inverse of r²SCAN's optical permittivity. G₀W₀ gives only the slope of the host's gap, on r²SCAN's orbitals and lattice and among 6×6×2 k-points. Each relaxed cell was searched for lower electronic states. A strained one starts from the unstrained structure and magnetic order, so another form may come lower under strain. Dipoles come from the stress less the perfect supercell's, averaged over the defect's own symmetry. Charged formation energies have Kumagai and Oba's correction, with r²SCAN's static permittivity and its slope in the strain. Their dipoles take the band edge's own slope, in place of the program's estimated offset.", "known_error": "Against measurements, and as a share of their mean size, HSE06 missed the volumes of 12 dopants in Si, Ge, GaAs and diamond by 20% on average, the pressure shifts of 16 levels in Si, Ge, GaAs and InP by 19%, and the traceless dipoles of 6 defects in Si and diamond by 26%, with every clear sign right. Most of those levels' shifts are largely the band's own. No other host was checked, and so no oxide or nitride.", "definitions": "Strain and stress are positive in tension. The conventional cell's a lies along x and its b in the plane of x and y, and tensors are listed as xx, yy, zz, yz, xz and xy. The elastic dipole is minus the formation energy's slope in the strain, with the atoms' chemical potentials fixed. The relaxation volume is that energy's slope in the pressure, where 1 Å³ is 6.24 meV/GPa. It's the crystal's change of volume at a fixed number of sites. An atom's listed neighbours are only its nearest, and may leave out bonds that are over about a tenth longer. A charged defect's values depend on where its electrons go, and have the Fermi level tied to the valence band's top unless they name the conduction band. Where a strain splits either edge, dipoles and slopes take its mean, while the series takes the highest valence state and the lowest conduction one. Under biaxial strain the crystal is a film on the named plane with a free face, and under uniaxial stress a bar along the named direction with free sides, both by linear elasticity. Slopes are for the printed orientation under each equivalent plane or direction. The series takes at each sign the one that lowers the energy most, as if the defect could turn. Each charge is oriented and turned by itself, so the difference of two charges' printed slopes needn't be a level's. The values hold only for the printed form and its copies under the host's symmetry. Any form on an unlike site or along an unlike bond (basal instead of along c, or the reverse) wasn't strained, though it can lie close in energy and have slopes of the other sign.", "notes": ["At a biaxial strain of +1% in HSE06, the charge +2 may have changed its form, as an atom moved 0.32 Å.", "At a biaxial strain of +2% in HSE06, the charge +2 may have changed its form, as an atom moved 0.35 Å."], "host_crystal": {"space_group": "P6_3mc", "a_b_c_Å": {"HSE06": [3.073, 3.073, 10.056], "DD-r²SCAN": [3.069, 3.069, 10.048], "r²SCAN": [3.078, 3.078, 10.077]}, "volume_per_atom_Å3": {"HSE06": 10.28, "DD-r²SCAN": 10.25, "r²SCAN": 10.33}, "bulk_modulus_GPa": {"HSE06": 232, "DD-r²SCAN": 235, "r²SCAN": 227}, "elastic_constants_in_HSE06_GPa": {"C11": 528, "C12": 115, "C13": 57, "C33": 577, "C44": 171, "C66": 207}, "band_gap_eV": {"HSE06": 3.15, "DD-r²SCAN": 3.51, "r²SCAN": 2.61}, "gap_under_pressure_meV_per_GPa": {"HSE06": 2.3, "DD-r²SCAN": 3.0, "r²SCAN": 2.3, "G₀W₀": 4.4}, "dipole_to_add_per_unit_charge_for_the_conduction_band_in_HSE06_eV": [-2.6, -2.6, 6.8, 0.0, 0.0, 0.0]}, "states": [{"charge": 2, "net_spin_μB": 0, "structure_in_HSE06": {"point_group_within_0.1_Å": "m", "in_words": "One B has 3 C at 1.62 to 1.63 Å, and lies 0.49 Å from a site of Si, which in the perfect crystal has 4 neighbours at a mean 1.88 Å. One F has 2 Si at 1.93 to 1.94 Å, and lies 0.32 Å from a site of C, which in the perfect crystal has 4 neighbours at a mean 1.88 Å. The host's other largest moves are Si by 0.34 Å.", "nearest_atoms_Å": ["B 0.00 1.27 0.36", "F 0.00 -1.27 -0.36", "C 1.40 1.66 -0.36", "C -1.40 1.66 -0.36", "C 0.00 0.86 1.94", "Si 1.68 -1.97 0.26", "Si -1.69 -1.98 0.27", "Si 0.00 -0.97 -2.66"]}, "Bader_charges_and_volumes_in_HSE06": "B +1.90 e and 3.1 Å³; F -0.93 e and 11.8 Å³; the perfect host's C -2.86 e and 16.3 Å³; the perfect host's Si +2.86 e and 4.3 Å³", "elastic_dipole_eV": {"HSE06": [-5.8, 6.1, -10.7, 2.8, 0.0, 0.0], "DD-r²SCAN": [-6.3, 5.9, -10.6, 2.7, 0.0, 0.0], "r²SCAN": [-5.5, 6.2, -10.3, 2.7, 0.0, 0.0]}, "relaxation_volume_Å3": {"HSE06": -2.4, "DD-r²SCAN": -2.5, "r²SCAN": -2.3}, "relaxation_volume_with_the_Fermi_level_at_the_conduction_band_Å3": {"HSE06": -1.7, "DD-r²SCAN": -1.6, "r²SCAN": -1.6}, "slopes_of_the_formation_energy": {"meV_per_%_of_biaxial_strain": {"(0 0 1)": {"HSE06": -23, "DD-r²SCAN": -15, "r²SCAN": -25}}, "meV_per_%_of_strain_under_uniaxial_stress": {"[1 0 0]": {"HSE06": 63, "DD-r²SCAN": 67, "r²SCAN": 60}, "[1 1 0], [0 1 0]": {"HSE06": -45, "DD-r²SCAN": -43, "r²SCAN": -45}}}}, {"charge": 0, "net_spin_μB": 0, "structure_in_HSE06": {"point_group_within_0.1_Å": "m", "in_words": "One B has 3 C at 1.63 to 1.66 Å, and lies 0.48 Å from a site of Si, which in the perfect crystal has 4 neighbours at a mean 1.89 Å. One F has 1 Si at 1.63 Å, and lies 0.78 Å from a site of C, which in the perfect crystal has 4 neighbours at a mean 1.88 Å. The host's other largest moves are Si by 0.31 Å.", "nearest_atoms_Å": ["B -0.76 0.44 0.69", "F 0.76 -0.44 -0.69", "Si 1.11 -0.64 -2.27", "C -0.42 1.87 -0.02", "C -1.84 -0.56 -0.02", "C -0.41 0.24 2.29"]}, "Bader_charges_and_volumes_in_HSE06": "B +1.89 e and 3.1 Å³; F -0.95 e and 10.2 Å³", "elastic_dipole_eV": {"HSE06": [0.7, -12.5, 5.5, -0.2, 0.4, -11.5], "DD-r²SCAN": [1.0, -12.6, 6.1, -0.3, 0.5, -11.8], "r²SCAN": [1.1, -11.9, 6.1, -0.2, 0.4, -11.2]}, "relaxation_volume_Å3": {"HSE06": -1.4, "DD-r²SCAN": -1.2, "r²SCAN": -1.1}, "slopes_of_the_formation_energy": {"meV_per_%_of_biaxial_strain": {"(0 0 1)": {"HSE06": 129, "DD-r²SCAN": 127, "r²SCAN": 119}}, "meV_per_%_of_strain_under_uniaxial_stress": {"[1 0 0], [0 1 0]": {"HSE06": -29, "DD-r²SCAN": -31, "r²SCAN": -30}, "[1 1 0]": {"HSE06": 211, "DD-r²SCAN": 214, "r²SCAN": 203}}}}], "levels": [{"transition": "(+2/0)", "notes": ["These charges' lowest forms are different centres, on unlike sites, along unlike axes or with their parts exchanged. So this level and its shifts hold only if the defect can move from one to the other."], "above_the_valence_band_eV": {"HSE06": 1.76, "DD-r²SCAN": 1.89, "r²SCAN": 1.35}, "growth_of_its_distance_from_the_valence_band_meV_per_GPa": {"HSE06": 3, "DD-r²SCAN": 4, "r²SCAN": 4}, "growth_of_its_distance_from_the_conduction_band_meV_per_GPa": {"HSE06": -1, "DD-r²SCAN": -1, "r²SCAN": -2}}], "agreement_of_the_methods": "Each of the defect's volumes and slopes has 3 methods. Of the 10 that aren't close to zero, they agree on every sign, and their range is a median 9% of the largest size. They agree on the order of the charges' volumes.", "series_in_HSE06": {"hydrostatic_pressure": {"volume_change_%": [-1.5, 0.0, 1.5], "pressure_GPa": [3.6, 0.0, -3.38], "band_gap_eV": [3.153, 3.146, 3.138], "charge_+2": {"change_in_formation_energy_meV": [-54, 0, 47], "the_same_at_the_conduction_band_meV": [-40, 0, 31], "mean_distance_from_B_to_its_3_nearest_C_Å": [1.618, 1.626, 1.634], "mean_distance_from_F_to_its_2_nearest_Si_Å": [1.937, 1.933, 1.931]}, "charge_0": {"change_in_formation_energy_meV": [-35, 0, 26], "mean_distance_from_B_to_its_3_nearest_C_Å": [1.634, 1.642, 1.649], "mean_distance_from_F_to_its_1_nearest_Si_Å": [1.632, 1.631, 1.63]}, "(+2/0)_between_different_centres_above_the_valence_band_eV": [1.768, 1.759, 1.748]}, "biaxial_strain_on_(0 0 1)": {"strain_%": [-2.0, -1.0, 0.0, 1.0, 2.0], "stress_GPa": [-13.7, -6.58, 0.0, 6.06, 11.62], "volume_change_per_unit_strain": 1.8, "band_gap_eV": [2.986, 3.073, 3.146, 3.145, 3.042], "rise_of_the_valence_top_beyond_its_mean_slope_meV": [13, 3, 0, 64, 161], "charge_+2": {"change_in_formation_energy_meV": [33, 21, 0, 63, 156], "the_same_at_the_conduction_band_meV": [-287, -125, 0, 61, -52], "mean_distance_from_B_to_its_3_nearest_C_Å": [1.61, 1.618, 1.626, 1.634, 1.642], "mean_distance_from_F_to_its_2_nearest_Si_Å": [1.888, 1.909, 1.933, 2.159, 2.208]}, "charge_0": {"change_in_formation_energy_meV": [-345, -150, 0, 108, 176], "mean_distance_from_B_to_its_3_nearest_C_Å": [1.624, 1.633, 1.642, 1.65, 1.659], "mean_distance_from_F_to_its_1_nearest_Si_Å": [1.621, 1.626, 1.631, 1.636, 1.641]}, "(+2/0)_between_different_centres_above_the_valence_band_eV": [1.57, 1.673, 1.759, 1.781, 1.769]}, "uniaxial_stress_along_[1 0 0]_unless_another_is_named": {"strain_%": [-1.0, 0.0, 1.0], "stress_GPa": [-5.12, 0.0, 4.87], "volume_change_per_unit_strain": 0.71, "band_gap_eV": [3.04, 3.146, 3.069], "rise_of_the_valence_top_beyond_its_mean_slope_meV": [55, 0, 50], "charge_+2": {"direction": ["[1 0 0]", null, "[1 1 0]"], "change_in_formation_energy_meV": [42, 0, 47], "the_same_at_the_conduction_band_meV": [-170, 0, -107], "mean_distance_from_B_to_its_3_nearest_C_Å": [1.621, 1.626, 1.628], "mean_distance_from_F_to_its_2_nearest_Si_Å": [1.908, 1.933, 1.935]}, "charge_0": {"direction": ["[1 1 0]", null, "[1 0 0]"], "change_in_formation_energy_meV": [-221, 0, -37], "mean_distance_from_B_to_its_3_nearest_C_Å": [1.636, 1.642, 1.644], "mean_distance_from_F_to_its_1_nearest_Si_Å": [1.631, 1.631, 1.634]}, "(+2/0)_between_different_centres_above_the_valence_band_eV": [1.627, 1.759, 1.717]}}, "run_times": ["HSE06 relaxation and search for lower states of the perfect supercell, in the DFT code (160 atoms): 21 s on one H100.", "HSE06 relaxation and search for lower states, in the DFT code, 2 runs (160 atoms): 21 to 22 s each on one H200.", "HSE06 relaxations and searches for lower states under strain of the perfect supercell, in the DFT code, 4 runs (160 atoms): 33 to 60 s each on one H200.", "HSE06 relaxations and searches for lower states under strain, in the DFT code, 2 runs (160 atoms): 118 to 150 s each on one H200.", "DD-r²SCAN relaxation and search for lower states of the perfect supercell, in the DFT code (160 atoms): 26 s on one H100.", "DD-r²SCAN relaxation and search for lower states, in the DFT code, 2 runs (160 atoms): 27 to 28 s each on one H200.", "r²SCAN relaxation and search for lower states of the perfect supercell, in the DFT code (160 atoms): 89 s on 8 vCPUs (AMD EPYC).", "r²SCAN relaxation and search for lower states, in the DFT code, 2 runs (160 atoms): 100 to 184 s each on 8 vCPUs (AMD EPYC, Intel Xeon)."]}